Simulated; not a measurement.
{"subject": "Diffusion of B along the Σ11 (332)[1-10] symmetric tilt boundary of Mo (bcc)", "series": ["Solutes and the host's own atoms diffusing along the Σ11 (332)[1-10] symmetric tilt boundary of Mo (bcc), in which the moving element changes", "Diffusion of B along grain boundaries of Mo (bcc), in which the boundary changes", "Diffusion of B along the Σ11 (332)[1-10] symmetric tilt boundary of metals, in which the host changes"], "method": "Plane-wave PAW r²SCAN, at a cutoff of 450 eV, with no spin–orbit coupling, zero-point energy, tunnelling or entropy. The periodic cell has 152 sites and one defect, 10.3 Å from its images. Its size is fixed, as are the atoms at its second boundary, 13.0 Å away. The perfect crystal's cell has 128 sites, and meshes that are about as dense. A learned potential proposed the defect's forms and the hops between them, some of several atoms at once, within about 4.5 Å of the boundary. An optimiser of ours then relaxed on r²SCAN's forces the forms that might be lowest, and the forms and saddles of the lowest routes, aiming at 0.03 eV/Å, on 4 k-points and with a Gaussian smearing of 0.25 eV. Those runs had no spin. Hops in which atoms pass from site to site in a ring round the cell were left out. Each relaxed hop was traced from end to end, in steps that move no atom by more than about 1 Å, so a short one may have no points but its ends and its top. No frequencies were calculated. Each energy is a single point on 24 k-points, with a search for lower electronic states, extrapolated from a smearing of 0.15 eV. There the program solves a few k-points and interpolates to the rest, and the search's trials take a coarser mesh. The other methods are such single points on r²SCAN's deciding structures, on 24 k-points, scaled to their own volume of Mo: PBEsol (300 eV, lengths × 0.9932) and RPBE (300 eV, lengths × 1.008). Lengths, charges and moments are r²SCAN's. A route is a chain of hops that carries B on without end, at least partly along the named direction, and its migration barrier is its highest point over that defect's lowest form. Each activation energy counts from the lowest state in its own cell, so where the boundary binds the mover it can have a higher one than the crystal and still carry more. An activation energy adds the cost of forming that defect from the lowest state of B in the same cell, with the host's atoms taken from or given to the perfect crystal. B was made to travel only as an interstitial.", "known_errors": "In random cases without a gap, a second search, twice as hard and on another potential, changed the easiest direction's value by 0.03 eV on average (2% of the mean value), and by over 0.1 eV in 4 of 32, and the other direction's by 0.02 eV on average (1% of the mean value), and by over 0.1 eV in 3 of 32. In tests, mostly of metals' grain boundaries, a new search in a cell of about twice the area changed the easiest direction's value by 0.15 eV on average (8% of the mean value), and by over 0.1 eV in 7 of 12, and the other direction's by 0.13 eV on average (6% of the mean value), and by over 0.1 eV in 3 of 11. One ordered boundary or interface at 0 K isn't a real one, which is more disordered and has many routes.", "lab_check": "This sort missed its lab check, of activation energies in metals. Differences between guests in one metal were off by 0.41 eV, or 148% of their measured size. Differences between metals' self-diffusion were off by 0.50 eV, or 54% of their measured size. Most guests' measurements are of the triple product, which includes segregation, and were compared with the route's top over the guest in the perfect crystal. The median of three of our higher-energy boundaries stood for a polycrystal. Each was taken in its easiest direction, though a real polycrystal needs the harder ones too.", "clean_boundary": {"method": "r²SCAN", "crystal": "bcc", "sigma": 11, "disorientation_deg": 50.48, "energy_J_m2": 1.934, "excess_volume_A": 0.22, "work_of_separation_J_m2": 4.58, "roomiest_hole_radius_A": 2.0, "roomiest_hole_radius_in_the_bulk_A": 1.76, "repeat_in_coincidence_cells": 1, "found_by": "A search of 5,443 trials on interatomic potentials, ranked by the learned PET-MAD, varied the grains' slide, the boundary's number of atoms and its repeat, at the crystal's composition. r²SCAN relaxed the lowest candidates, and this is the lowest of those that ended soundly, or the simplest that ties with it. Another form lies within 3% of its energy."}, "in_the_perfect_crystal": [{"defect": "B on a site", "searched": {"PET-MAD": {"starts": 5, "forms": 1}, "r²SCAN": {"forms": 1}}, "forms": [{"form": "A", "B": {"neighbours_A": {"Mo": [2.45, 2.46, 2.46, 2.47, 2.63]}, "next_atom_beyond_those_A": 3.0, "Voronoi_volume_A3": 14.9, "from_the_nearest_Mo_site_A": 0.48, "Bader_charge_e": -0.77}, "over_the_lowest_form_eV": {"r²SCAN": 0.0}}], "lowest_form_over_the_lowest_state_of_B_here_eV": {"r²SCAN": 0.35, "PBEsol": 0.19, "RPBE": 0.39}}, {"defect": "B as an interstitial", "searched": {"PET-MAD": {"starts": 18, "forms": 2, "paths": 10}, "r²SCAN": {"forms": 1, "paths": 1}}, "forms": [{"form": "A", "B": {"neighbours_A": {"Mo": [1.98, 1.98, 2.2, 2.2, 2.21, 2.21]}, "next_atom_beyond_those_A": 3.53, "Voronoi_volume_A3": 9.6, "Bader_charge_e": -1.09}, "over_the_lowest_form_eV": {"r²SCAN": 0.0}}], "lowest_form_over_the_lowest_state_of_B_here_eV": {"r²SCAN": 0.0, "PBEsol": 0.0, "RPBE": 0.0}, "main_hops": [{"hop": 1, "between_forms": ["A", "A"], "atoms_that_move_A": [["B", 1.58]], "B_at_the_top": {"neighbours_A": {"Mo": [2.04, 2.04, 2.04, 2.04]}, "next_atom_beyond_those_A": 2.77, "Voronoi_volume_A3": 10.5, "Bader_charge_e": -0.88}, "top_over_its_two_ends_eV": {"r²SCAN": [1.28, 1.28]}, "top_over_the_lowest_form_eV": {"r²SCAN": 1.28}}], "lowest_route_in_any_direction": {"hops_in_a_repeat": 2, "repeat_A": 3.15, "highest_hop": 1, "migration_barrier_eV": {"r²SCAN": 1.28, "PBEsol": 1.24, "RPBE": 1.2}}}], "at_the_boundary": [{"defect": "B on a site", "searched": {"PET-MAD": {"starts": 23, "forms": 8}, "r²SCAN": {"forms": 1}}, "forms": [{"form": "A", "B": {"height_A": 0.65, "neighbours_A": {"Mo": [2.34, 2.39, 2.47, 2.51, 2.67, 2.7, 2.76, 2.78, 2.78, 2.8]}, "next_atom_beyond_those_A": 3.36, "Voronoi_volume_A3": 13.5, "from_the_nearest_Mo_site_A": 0.43, "Bader_charge_e": -0.92}, "over_the_lowest_form_eV": {"r²SCAN": 0.0}}], "lowest_form_over_the_lowest_state_of_B_here_eV": {"r²SCAN": 0.9, "PBEsol": 0.89, "RPBE": 0.91}}, {"defect": "B as an interstitial", "searched": {"PET-MAD": {"starts": 76, "forms": 34, "paths": 846}, "r²SCAN": {"forms": 11, "paths": 11, "further_tops_looked_at": 85}}, "forms": [{"form": "A", "B": {"height_A": 0.64, "neighbours_A": {"Mo": [2.12, 2.16, 2.28, 2.62, 2.62, 2.63, 2.66, 2.66, 2.67]}, "next_atom_beyond_those_A": 3.15, "Voronoi_volume_A3": 11.9, "Bader_charge_e": -0.91}, "over_the_lowest_form_eV": {"r²SCAN": 0.0}}, {"form": "B", "B": {"height_A": 0.72, "neighbours_A": {"Mo": [2.14, 2.16, 2.29, 2.6, 2.61, 2.63, 2.64, 2.67, 2.67]}, "next_atom_beyond_those_A": 3.19, "Voronoi_volume_A3": 11.9, "Bader_charge_e": -0.91}, "over_the_lowest_form_eV": {"r²SCAN": 0.02}}, {"form": "C", "B": {"height_A": 0.73, "neighbours_A": {"Mo": [2.14, 2.17, 2.3, 2.61, 2.61, 2.64, 2.65, 2.67, 2.67]}, "next_atom_beyond_those_A": 3.12, "Voronoi_volume_A3": 11.9, "Bader_charge_e": -0.91}, "over_the_lowest_form_eV": {"r²SCAN": 0.03}}, {"form": "D", "B": {"height_A": 1.99, "neighbours_A": {"Mo": [2.11, 2.16, 2.2, 2.21, 2.24, 2.25]}, "next_atom_beyond_those_A": 3.26, "Voronoi_volume_A3": 11.0, "Bader_charge_e": -1.03}, "host_atoms_well_off_their_sites": 1, "over_the_lowest_form_eV": {"r²SCAN": 0.37}}, {"form": "E", "B": {"height_A": 0.79, "neighbours_A": {"Mo": [2.03, 2.13, 2.16, 2.19, 2.19, 2.38, 2.67]}, "next_atom_beyond_those_A": 3.57, "Voronoi_volume_A3": 10.1, "Bader_charge_e": -1.07}, "over_the_lowest_form_eV": {"r²SCAN": 2.01}}], "lowest_form_over_the_lowest_state_of_B_here_eV": {"r²SCAN": 0.0, "PBEsol": 0.0, "RPBE": 0.0}, "main_hops": [{"hop": 1, "between_forms": ["D", "D"], "atoms_that_move_A": [["B", 1.5]], "B_at_the_top": {"height_A": 2.01, "neighbours_A": {"Mo": [2.11, 2.15, 2.21, 2.22, 2.24, 2.27]}, "next_atom_beyond_those_A": 3.22, "Voronoi_volume_A3": 11.1, "Bader_charge_e": -1.02}, "top": "A saddle that converged only to 0.12 eV/Å.", "top_over_its_two_ends_eV": {"r²SCAN": [0.03, 0.03]}, "top_over_the_lowest_form_eV": {"r²SCAN": 0.39}}, {"hop": 2, "between_forms": ["A", "A"], "atoms_that_move_A": [["B", 2.91]], "B_at_the_top": {"height_A": 0.04, "neighbours_A": {"Mo": [2.05, 2.07, 2.26, 2.26]}, "next_atom_beyond_those_A": 2.59, "Voronoi_volume_A3": 12.0, "Bader_charge_e": -0.9}, "top_over_its_two_ends_eV": {"r²SCAN": [0.93, 0.93]}, "top_over_the_lowest_form_eV": {"r²SCAN": 0.93}}, {"hop": 3, "between_forms": ["D", "E"], "atoms_that_move_A": [["B", 1.91]], "B_at_the_top": {"height_A": 1.3, "neighbours_A": {"Mo": [2.02, 2.05, 2.15, 2.19, 2.3, 2.62]}, "next_atom_beyond_those_A": 3.0, "Voronoi_volume_A3": 10.9, "Bader_charge_e": -0.98}, "top_over_its_two_ends_eV": {"r²SCAN": [1.83, 0.18]}, "top_over_the_lowest_form_eV": {"r²SCAN": 2.19}}], "lowest_route_along_[1-10]": {"hops_in_a_repeat": 3, "repeat_A": {"[1-10]": 4.46, "[11-3]": 0.0}, "highest_hop": 3, "migration_barrier_eV": {"r²SCAN": 2.19, "PBEsol": 2.21, "RPBE": 1.97}}, "lowest_route_along_[11-3]": {"hops_in_a_repeat": 2, "repeat_A": {"[1-10]": 0.0, "[11-3]": 5.22}, "highest_hop": 2, "migration_barrier_eV": {"r²SCAN": 0.93, "PBEsol": 0.88, "RPBE": 0.83}}}], "result": {"in the perfect crystal": {"carried_in_r²SCAN_by": "B as an interstitial", "activation_energy_eV": {"r²SCAN": 1.28, "PBEsol": 1.24, "RPBE": 1.2}}, "along [1-10]": {"carried_in_r²SCAN_by": "B as an interstitial", "activation_energy_eV": {"r²SCAN": 2.19, "PBEsol": 2.21, "RPBE": 1.97}}, "along [11-3]": {"carried_in_r²SCAN_by": "B as an interstitial", "activation_energy_eV": {"r²SCAN": 0.93, "PBEsol": 0.88, "RPBE": 0.83}}, "segregation_energy_eV_negative_if_bound": {"r²SCAN": -2.37, "PBEsol": -2.34, "RPBE": -2.11}, "easiest_top_over_the_lowest_state_in_the_perfect_crystal_eV": {"r²SCAN": -1.45, "PBEsol": -1.46, "RPBE": -1.29}, "easiest_direction_less_the_perfect_crystal_eV": {"r²SCAN": -0.36, "PBEsol": -0.35, "RPBE": -0.37}, "agreement": "The methods agree on the sign. In r²SCAN, PBEsol and RPBE the activation energy is lower along the boundary. They span 0.02 eV, or 5% of the largest.", "with_the_segregation_energy_counted": {"about": "That difference plus the segregation energy is the change in the activation energy of the flux of B, while it's dilute and in equilibrium with the perfect crystal. A strongly bound one soon fills its sites, and then gains less.", "easiest_direction_less_the_perfect_crystal_eV": {"r²SCAN": -2.73, "PBEsol": -2.69, "RPBE": -2.49}, "agreement": "The methods agree on the sign. In r²SCAN, PBEsol and RPBE that flux has a lower activation energy along the boundary. They span 0.24 eV, or 9% of the largest."}, "log10_rates": {"about": "The common logarithm of (kT/h) exp(−E/kT), per second, with that activation energy as E. The prefactor is assumed, and entropies and correlation are left out, so it may be off by a few powers of ten.", "at_100_C": {"easiest direction": {"r²SCAN": 0.3, "PBEsol": 1.0, "RPBE": 1.7, "spread": 1.4}, "perfect crystal": {"r²SCAN": -4.4, "PBEsol": -3.9, "RPBE": -3.3, "spread": 1.1}}, "at_400_C": {"easiest direction": {"r²SCAN": 6.2, "PBEsol": 6.6, "RPBE": 6.9, "spread": 0.7}, "perfect crystal": {"r²SCAN": 3.6, "PBEsol": 3.9, "RPBE": 4.2, "spread": 0.6}}}}, "structures": {"of": "B as an interstitial, at the boundary, relaxed in r²SCAN", "cell_A": [[8.9117, 5.225, 0.0], [-8.9117, 5.225, 0.0], [0.0, 0.0, 25.9668]], "boundary_at_z_A": 12.98, "symbols": "Mo Mo Mo Mo Mo Mo Mo Mo Mo Mo Mo Mo Mo Mo Mo Mo Mo Mo Mo Mo Mo Mo Mo Mo Mo Mo Mo Mo Mo Mo Mo Mo Mo Mo Mo Mo Mo Mo Mo Mo Mo Mo Mo Mo Mo Mo Mo Mo Mo Mo Mo Mo Mo Mo Mo Mo Mo Mo Mo Mo Mo Mo Mo Mo Mo Mo Mo Mo Mo Mo Mo Mo Mo Mo Mo Mo Mo Mo Mo Mo Mo Mo Mo Mo Mo Mo Mo Mo Mo Mo Mo Mo Mo Mo Mo Mo Mo Mo Mo Mo Mo Mo Mo Mo Mo Mo Mo Mo Mo Mo Mo Mo Mo Mo Mo Mo Mo Mo Mo Mo Mo Mo Mo Mo Mo Mo Mo Mo Mo Mo Mo Mo Mo Mo Mo Mo Mo Mo Mo Mo Mo Mo Mo Mo Mo Mo Mo Mo Mo Mo Mo Mo B", "lowest_form_A": [[-4.46, 6.32, 0.65], [-2.23, 10.14, 0.96], [-4.46, 8.68, 1.87], [-4.46, 6.07, 24.1], [-2.23, 7.52, 25.01], [-4.46, 8.94, 25.31], [0.0, 1.1, 0.65], [2.23, 4.91, 0.96], [0.0, 3.46, 1.87], [0.0, 0.85, 24.1], [2.23, 2.3, 25.01], [0.0, 3.71, 25.31], [0.0, 6.32, 0.65], [2.23, 10.14, 0.96], [0.0, 8.68, 1.87], [0.0, 6.07, 24.1], [2.23, 7.52, 25.01], [0.0, 8.94, 25.31], [4.46, 6.32, 0.65], [6.68, 10.14, 0.96], [4.46, 8.68, 1.87], [4.46, 6.07, 24.1], [6.68, 7.52, 25.01], [4.46, 8.94, 25.31], [-2.23, 7.26, 2.45], [-4.46, 5.82, 3.14], [-2.23, 9.64, 3.77], [-4.46, 8.21, 4.48], [-2.23, 6.79, 5.12], [-4.46, 5.37, 5.8], [-2.22, 9.17, 6.46], [-4.46, 7.74, 7.14], [-2.22, 6.32, 7.81], [-4.46, 10.14, 8.47], [-2.22, 8.72, 9.08], [-4.47, 7.29, 9.78], [-2.22, 5.84, 10.44], [-4.48, 9.68, 11.1], [-2.22, 8.31, 11.6], [-4.37, 6.79, 12.34], [-4.32, 9.29, 13.64], [-2.23, 5.43, 14.06], [-4.42, 6.93, 14.89], [-2.23, 8.39, 15.66], [-4.46, 9.83, 16.15], [-2.23, 5.98, 16.84], [-4.47, 7.44, 17.52], [-2.23, 8.88, 18.2], [-4.46, 10.31, 18.82], [-2.23, 6.5, 19.51], [-4.46, 7.93, 20.17], [-2.23, 9.37, 20.84], [-4.46, 5.57, 21.49], [-2.23, 7.0, 22.2], [-4.46, 8.41, 22.83], [-2.23, 9.86, 23.52], [2.23, 2.04, 2.44], [0.0, 0.6, 3.14], [2.23, 4.42, 3.77], [0.0, 2.99, 4.48], [2.23, 1.57, 5.13], [0.0, 0.14, 5.8], [2.23, 3.94, 6.48], [0.0, 2.52, 7.15], [2.23, 1.1, 7.82], [0.01, 4.9, 8.47], [2.23, 3.47, 9.18], [0.01, 2.07, 9.83], [2.26, 0.63, 10.53], [-0.0, 4.44, 11.12], [2.26, 2.96, 11.99], [0.02, 1.55, 12.34], [0.02, 4.09, 13.64], [2.21, 0.25, 13.88], [0.0, 1.71, 14.87], [2.26, 3.15, 15.41], [0.02, 4.59, 16.15], [2.23, 0.79, 16.76], [0.01, 2.22, 17.48], [2.23, 3.65, 18.13], [0.01, 5.07, 18.82], [2.22, 1.28, 19.49], [0.0, 2.71, 20.16], [2.23, 4.14, 20.84], [0.0, 0.34, 21.48], [2.23, 1.78, 22.19], [0.0, 3.19, 22.82], [2.23, 4.64, 23.52], [2.23, 7.26, 2.44], [0.0, 5.82, 3.14], [2.23, 9.64, 3.78], [0.0, 8.21, 4.48], [2.23, 6.79, 5.13], [0.0, 5.37, 5.8], [2.23, 9.17, 6.48], [0.02, 7.74, 7.14], [2.23, 6.32, 7.82], [0.02, 10.14, 8.47], [2.24, 8.7, 9.18], [0.02, 7.29, 9.78], [2.21, 5.85, 10.53], [0.04, 9.67, 11.1], [2.2, 8.19, 11.99], [-0.08, 6.79, 12.34], [-0.14, 9.29, 13.64], [2.26, 5.47, 13.88], [-0.03, 6.92, 14.89], [2.2, 8.38, 15.41], [0.01, 9.83, 16.15], [2.22, 6.01, 16.76], [0.01, 7.44, 17.52], [2.22, 8.87, 18.13], [0.01, 10.3, 18.82], [2.23, 6.5, 19.49], [0.01, 7.93, 20.17], [2.23, 9.36, 20.84], [0.0, 5.57, 21.49], [2.23, 7.0, 22.19], [0.0, 8.41, 22.83], [2.23, 9.86, 23.52], [6.68, 7.26, 2.45], [4.46, 5.82, 3.14], [6.68, 9.64, 3.77], [4.45, 8.21, 4.48], [6.69, 6.8, 5.12], [4.46, 5.37, 5.8], [6.69, 9.17, 6.47], [4.46, 7.75, 7.15], [6.69, 6.34, 7.82], [4.45, 10.12, 8.47], [6.69, 8.7, 9.17], [4.45, 7.3, 9.83], [6.69, 5.88, 10.5], [4.47, 9.66, 11.12], [6.69, 8.21, 12.0], [4.45, 6.78, 12.33], [4.43, 9.32, 13.64], [6.68, 5.58, 13.98], [4.45, 6.94, 14.87], [6.68, 8.36, 15.45], [4.44, 9.81, 16.15], [6.68, 6.02, 16.81], [4.45, 7.45, 17.48], [6.68, 8.86, 18.15], [4.45, 10.3, 18.82], [6.68, 6.52, 19.49], [4.45, 7.94, 20.16], [6.68, 9.37, 20.84], [4.45, 5.57, 21.48], [6.68, 7.0, 22.19], [4.45, 8.41, 22.82], [6.68, 9.86, 23.52], [-2.2, 7.67, 13.62]], "top_of_the_easiest_route_A": [[-4.46, 6.32, 0.65], [-2.23, 10.14, 0.96], [-4.46, 8.68, 1.87], [-4.46, 6.07, 24.1], [-2.23, 7.52, 25.01], [-4.46, 8.94, 25.31], [0.0, 1.1, 0.65], [2.23, 4.91, 0.96], [0.0, 3.46, 1.87], [0.0, 0.85, 24.1], [2.23, 2.3, 25.01], [0.0, 3.71, 25.31], [0.0, 6.32, 0.65], [2.23, 10.14, 0.96], [0.0, 8.68, 1.87], [0.0, 6.07, 24.1], [2.23, 7.52, 25.01], [0.0, 8.94, 25.31], [4.46, 6.32, 0.65], [6.68, 10.14, 0.96], [4.46, 8.68, 1.87], [4.46, 6.07, 24.1], [6.68, 7.52, 25.01], [4.46, 8.94, 25.31], [-2.23, 7.27, 2.45], [-4.46, 5.83, 3.14], [-2.23, 9.65, 3.78], [-4.46, 8.22, 4.49], [-2.22, 6.81, 5.14], [-4.45, 5.38, 5.81], [-2.22, 9.19, 6.48], [-4.45, 7.76, 7.15], [-2.22, 6.35, 7.83], [-4.46, 10.16, 8.47], [-2.22, 8.74, 9.14], [-4.45, 7.33, 9.82], [-2.22, 5.92, 10.6], [-4.56, 9.7, 11.09], [-2.22, 8.77, 11.88], [-4.38, 6.78, 12.34], [-4.46, 9.33, 13.62], [-2.23, 5.29, 14.1], [-4.48, 6.92, 14.88], [-2.23, 8.34, 15.38], [-4.46, 9.8, 16.14], [-2.23, 5.97, 16.79], [-4.45, 7.42, 17.48], [-2.23, 8.84, 18.12], [-4.46, 10.28, 18.81], [-2.23, 6.49, 19.49], [-4.45, 7.92, 20.15], [-2.23, 9.35, 20.83], [-4.46, 5.56, 21.48], [-2.23, 6.99, 22.19], [-4.46, 8.41, 22.82], [-2.23, 9.86, 23.52], [2.23, 2.04, 2.45], [0.0, 0.6, 3.14], [2.23, 4.42, 3.78], [0.0, 3.0, 4.49], [2.23, 1.58, 5.13], [0.01, 0.16, 5.81], [2.23, 3.96, 6.48], [0.0, 2.54, 7.15], [2.24, 1.12, 7.83], [-0.01, 4.93, 8.49], [2.22, 3.49, 9.17], [0.02, 2.09, 9.82], [2.27, 0.66, 10.52], [0.02, 4.44, 11.13], [2.22, 2.97, 11.98], [-0.0, 1.55, 12.33], [0.04, 4.06, 13.65], [2.21, 0.25, 13.92], [0.02, 1.69, 14.88], [2.24, 3.13, 15.45], [0.02, 4.56, 16.16], [2.23, 0.76, 16.78], [0.01, 2.19, 17.5], [2.23, 3.62, 18.14], [0.0, 5.06, 18.81], [2.23, 1.26, 19.48], [0.0, 2.69, 20.16], [2.23, 4.13, 20.83], [-0.0, 0.33, 21.48], [2.23, 1.77, 22.19], [0.0, 3.18, 22.82], [2.23, 4.63, 23.52], [2.23, 7.27, 2.45], [0.0, 5.83, 3.14], [2.23, 9.65, 3.78], [0.0, 8.22, 4.49], [2.23, 6.81, 5.13], [0.0, 5.38, 5.81], [2.24, 9.19, 6.48], [0.01, 7.76, 7.15], [2.22, 6.34, 7.82], [0.02, 10.16, 8.47], [2.26, 8.71, 9.17], [0.01, 7.33, 9.82], [2.2, 5.88, 10.52], [0.12, 9.7, 11.09], [2.25, 8.19, 11.98], [-0.05, 6.78, 12.34], [0.0, 9.33, 13.62], [2.25, 5.47, 13.92], [0.01, 6.92, 14.88], [2.21, 8.36, 15.44], [0.0, 9.8, 16.14], [2.22, 5.99, 16.78], [-0.01, 7.42, 17.48], [2.22, 8.85, 18.14], [-0.0, 10.28, 18.81], [2.22, 6.49, 19.48], [-0.0, 7.92, 20.15], [2.23, 9.35, 20.83], [-0.0, 5.56, 21.48], [2.23, 6.99, 22.19], [-0.0, 8.41, 22.82], [2.23, 9.86, 23.52], [6.68, 7.27, 2.45], [4.46, 5.83, 3.14], [6.68, 9.65, 3.78], [4.46, 8.22, 4.49], [6.69, 6.81, 5.13], [4.46, 5.38, 5.81], [6.69, 9.19, 6.49], [4.47, 7.77, 7.15], [6.69, 6.35, 7.81], [4.48, 10.15, 8.49], [6.69, 8.73, 9.19], [4.46, 7.32, 9.82], [6.7, 5.92, 10.48], [4.46, 9.67, 11.13], [6.69, 8.22, 11.98], [4.47, 6.78, 12.33], [4.42, 9.28, 13.64], [6.68, 5.53, 13.99], [4.43, 6.92, 14.88], [6.68, 8.3, 15.48], [4.44, 9.79, 16.16], [6.68, 5.97, 16.78], [4.45, 7.42, 17.5], [6.68, 8.84, 18.14], [4.45, 10.28, 18.81], [6.68, 6.48, 19.48], [4.45, 7.92, 20.16], [6.68, 9.35, 20.84], [4.45, 5.56, 21.48], [6.68, 6.99, 22.19], [4.45, 8.41, 22.82], [6.68, 9.86, 23.52], [-2.22, 7.02, 12.95]]}, "run_times": ["search for forms and paths on the learned potential PET-MAD, 19 runs (128 to 153 atoms): 2 to 1,885 s each on 8 vCPUs (AMD EPYC, Intel Xeon).", "search for forms and paths on the learned potential PET-MAD (153 atoms): 6,627 s on 16 vCPUs (AMD EPYC).", "force constants on the learned potential PET-MAD, from which DFT's optimiser starts, 13 runs (152 to 153 atoms): 38 to 166 s each on 8 vCPUs (AMD EPYC, Intel Xeon).", "r²SCAN relaxations of forms, paths and saddles in the DFT code, 17 runs (152 to 153 atoms): 14 to 230 s each on one H100.", "r²SCAN single point, with a search for lower electronic states, in the DFT code, 12 runs (128 to 153 atoms): 31 to 57 s each on one H100.", "PBEsol stresses of the perfect crystal, for its lattice, in the DFT code (1 atoms): 5 s on 16 vCPUs (AMD EPYC).", "PBEsol single point, with a search for lower electronic states, in the DFT code, 8 runs (128 to 153 atoms): 21 to 34 s each on one H100.", "RPBE stresses of the perfect crystal, for its lattice, in the DFT code (1 atoms): 4 s on 16 vCPUs (AMD EPYC).", "RPBE single point, with a search for lower electronic states, in the DFT code, 8 runs (128 to 153 atoms): 15 to 28 s each on one H100.", "r²SCAN single point, with a search for lower electronic states, in the DFT code (152 atoms): 46 s on one H200.", "PBEsol single point, with a search for lower electronic states, in the DFT code (152 atoms): 27 s on one H200.", "RPBE single point, with a search for lower electronic states, in the DFT code (152 atoms): 24 s on one H200.", "r²SCAN relaxations of forms, paths and saddles in the DFT code, 3 runs (128 to 129 atoms): 441 to 855 s each on 8 vCPUs (AMD EPYC, Intel Xeon).", "r²SCAN single point, with a search for lower electronic states, in the DFT code (128 atoms): 265 s on 16 vCPUs (AMD EPYC).", "PBEsol single point, with a search for lower electronic states, in the DFT code (128 atoms): 143 s on 16 vCPUs (AMD EPYC).", "RPBE single point, with a search for lower electronic states, in the DFT code (128 atoms): 108 s on 16 vCPUs (AMD EPYC)."]}